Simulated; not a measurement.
{"material": "I4₁/amd Mo₂N(101) on P6₃/mmc LiNbO₂(0001)", "family": "metals on semiconductors and insulators", "design": {"substrate": "LiNbO2", "film": "Mo2N", "fit": 1}, "method": "One abrupt interface between two stoichiometric slabs in vacuum, at 0 K, with the film strained to the substrate. Indices are on the axes of each space group's standard setting. Each crystal was relaxed beforehand in r²SCAN+rVV10 in VASP. The learned potential PET-MAD ranked its faces and endings, and with D3 chose the arrangement, and but for magnetic metals and some other magnets set the film's thinning and inner displacements and each slab's far face, which DFT holds as they are. r²SCAN+rVV10 in our DFT code (PAW, 480 eV, dipole correction) relaxed up to 6 Å on each side of the interface, and the same atoms of each slab alone, for up to three pairs of endings. The values are those of the pair with the highest work of separation less the cost of its two cuts, which is the potential's less what the bare slabs gain in DFT. Band edges are those of the unstrained bulk crystals in HSE06, plus any spin–orbit shift from r²SCAN in VASP, lined up by the atoms' potentials in each slab's middle, and followed to the interface along any field there.", "check_against_measurements": {"summary": "The barriers were compared with published measurements on 249 pairs, whatever face was measured and with a pair's two barriers related by its measured gap, and were 0.45 eV off for electrons and 0.53 for holes (root mean square), with the largest misses on wide gaps. Their differences between two substrates under one metal beat predicting none, though for electrons only narrowly without the gaps of over 5 eV, but those between two metals on one substrate didn't: they were 0.44 eV off against 0.38, though 70% of those measured at 0.2 eV or more had the right sign. The works were compared with those of 62 pairs, mostly from liquid drops on ceramics or glass and then raised by 28% (the median by which the solid metals' calculated surface energies exceed their liquids' measured surface tensions), and were 0.76 J/m² too high on average, most of all on nitrides, SiC and diamond, and their differences were worse than predicting none (1.04 against 0.54 J/m²). The dipole is unchecked. Where two metals' barriers were calculated to differ by 0.65 eV or more, the measured difference was typically a third of that, so a ranking of metals is the calculation's, and may not hold in real contacts. The 25 electron barriers that were calculated at 0.6 eV or less, with 1.5 eV or more for holes, were 0.5 eV too low on average. About a fifth of the library was added after this comparison: most of its magnets, ordered alloys and semimetals, every crystal of over 24 atoms, and those with Pr, Nd or a noble gas. Eleven electron barriers with those metals, seven of them Cr's, were then 0.77 eV off, or 0.43 without Cr on BN, which was 2.2 eV too low. Three more were stopped unfinished.", "properties": {"electron barrier": {"bar": "missed, with an error in a change of substrate of 0.63 eV, against a bar of 0.40 and 1.31 for predicting no change", "least_change_taken_as_resolved": "0.65 eV"}, "hole barrier": {"bar": "missed, with an error in a change of substrate of 0.80 eV, against a bar of 0.40 and 1.71 for predicting no change", "least_change_taken_as_resolved": "0.8 eV"}}, "failed": {"a barrier's change between two metals on one substrate": "an error of 0.44 eV, against a bar of 0.40 and 0.38 for predicting no change", "work of separation": "an error in a change of 1.04 J/m², against a bar of 0.45 and 0.54 for predicting no change"}}, "known_limit": "Against measurements of liquid metals on crystals with a gap, this method's works of separation did worse than predicting no change. They are those of ideal, clean faces, and can be many times the measured ones, above all on diamond, SiC and nitrides.", "warnings": ["Nothing tests how far the two crystals would react in time, or whether this interface could be grown. Other faces, endings or oxygen contents can give very different values."], "caution": "Some of these results are doubtful; see the notes after them.", "substrate": {"formula": "LiNbO2", "space_group": "P6_3/mmc", "lattice_lengths_A": [2.896, 2.896, 10.366], "face": "(0001)", "cells_in_the_ending": 2, "outer_planes_before_relaxing": "Li, O₂ at 1.3 Å, Nb₂ at 2.6 Å", "on_the_relaxed_bare_face": "each element's outermost atom lies at a depth of 0.0 Å for Li, 0.9 Å for O and 2.2 Å for Nb", "hse06_gap_eV": 2.36, "r2scan_rvv10_gap_without_spin_orbit_coupling_eV": 1.85, "spin_orbit_coupling_included": true, "bare_ionisation_energy_eV": 1.8, "bare_electron_affinity_eV": -0.56}, "film": {"formula": "Mo2N", "space_group": "I4_1/amd", "lattice_lengths_A": [4.255, 4.255, 7.913], "face": "(101)", "cells_in_the_ending": 1, "outer_planes_before_relaxing": "Mo, Mo at 0.8 Å, MoN at 1.8 Å, MoN at 2.8 Å", "on_the_relaxed_bare_face": "each element's outermost atom lies at a depth of 0.0 Å for Mo and 1.1 Å for N", "note": "The lattice lengths are the unstrained crystal's, and the bare levels the strained film's.", "bare_work_function_eV": 3.62}, "fit": "3 cells of Mo₂N(101) on 8 of LiNbO₂(0001), with [11-1] along [01-10], in 58.1 Å² and 200 atoms; the film is strained by +2.9% and −1.5% in the plane and −0.9% along its normal", "values": {"electron_barrier_eV": 1.38, "hole_barrier_eV": 0.97, "work_of_separation_J_per_m2": 1.55, "shortest_distance_across_A": 2.29, "interface_dipole_eV": 2.79}, "standard_errors": {"work_of_separation_J_per_m2": 0.15, "electron_barrier_eV": 0.4, "hole_barrier_eV": 0.4, "interface_dipole_eV": 0.25, "shortest_distance_across_A": 0.14}, "definitions": {"electron_barrier_eV": "The substrate's conduction edge less the Fermi level.", "hole_barrier_eV": "The Fermi level less the substrate's valence edge.", "work_of_separation_J_per_m2": "The energy to part the interface into two relaxed slabs, with the film still strained.", "shortest_distance_across_A": "The shortest distance between an atom of the substrate and one of the film.", "interface_dipole_eV": "How far joining raises the film's levels against the substrate's, from where a common vacuum level puts them.", "standard_errors": "Rough allowances for tied endings, a field in a slab, charge in r²SCAN's bands or a semimetal's gap on the k-mesh. They aren't statistical, and leave out the method's own error."}, "search": ["the learned potential PET-MAD, with D3's dispersion, relaxed 48 placings of 3 pairs of endings, and has a work of separation of 1.82 J/m² for this one", "LiNbO₂(0001) is made neutral by a partly filled outer plane, and ends, before relaxing and in 2 cells of its face, in Li, O₂ at 1.3 Å, Nb₂ at 2.6 Å", "Mo₂N ends, before relaxing and in one cell of its face, in Mo, Mo at 0.8 Å, MoN at 1.8 Å, MoN at 2.8 Å"], "other_endings": ["in the same DFT with Mo₂N ending in MoN, Mo at 1.0 Å, Mo at 1.8 Å, MoN at 2.8 Å, which ranks 0.09 J/m² behind: electron barrier 2.18 eV, hole barrier 0.18 eV, dipole +2.30 eV and work of separation 1.25 J/m², with a bare work function of 3.92 eV for Mo₂N and N–Li nearest across (its joined cell's furthest atom, of Li, moved 3.06 Å; less sure, for charge in r²SCAN's own bands, states deep in a bare slab's gap and a rearranged joined cell)", "in the same DFT with Mo₂N ending in MoN, MoN at 1.0 Å, Mo at 2.0 Å, Mo at 2.8 Å, which ranks 0.37 J/m² behind: electron barrier 2.20 eV, hole barrier 0.16 eV, dipole +2.31 eV and work of separation 1.17 J/m², with a bare work function of 3.95 eV for Mo₂N and N–Li nearest across (its joined cell's furthest atom, of Li, moved 3.04 Å; less sure, for charge in r²SCAN's own bands, states deep in a bare slab's gap and a rearranged joined cell)", "another pair of endings ties with the first, in this ranking or in the potential's alone, so its values could have come first"], "bonding": "shortest distance across 2.29 Å (Mo–O, the film's atom first); contacts within 1.17 times their covalent radii and 0.7 Å of both atoms' shortest: Mo–O 6.9 per nm² at 2.29–2.49 Å, Mo–Li 24.1 per nm² at 2.48–3.20 Å", "structure": {"cell_A": [[-4.344, -2.508, 0.0], [5.792, -10.033, 0.0], [0.0, 0.0, 48.0]], "symbols": "Li O O Nb Nb O O Li Li O O Nb Nb O O Li Li O O Nb Nb O O Li Li O O Nb Nb O O Li Li O O Nb Nb O O Li Li O O Nb Nb O O Li Li O O Nb Nb O O Li Li O O Nb Nb O O Li Li O O Nb Nb O O Li Li O O Nb Nb O O Li Li O O Nb Nb O O Li Li O O Nb Nb O O Li Li O O Nb Nb O O Li Li O O Nb Nb O O Li Li O O Nb Nb O O Li Li O O Nb Nb O O Li Mo N N Mo Mo Mo Mo N N Mo Mo Mo Mo N N Mo Mo Mo Mo N N Mo Mo Mo Mo N N Mo Mo Mo Mo N N Mo Mo Mo Mo N N Mo Mo Mo Mo N N Mo Mo Mo Mo N N Mo Mo Mo Mo N N Mo Mo Mo Mo N N Mo Mo Mo Mo N N Mo Mo Mo", "substrate_atoms": 128, "positions_from_the_learned_potential_A": [[0.04, -10.01, 6.52], [2.93, -6.67, 7.35], [1.43, -9.21, 7.42], [1.44, -5.86, 8.67], [0.01, -8.36, 8.74], [2.88, -6.7, 10.01], [1.46, -9.19, 10.05], [4.34, -7.53, 11.29], [1.46, -7.52, 11.28], [1.45, -5.85, 12.55], [0.0, -8.36, 12.55], [2.9, -6.69, 13.87], [1.45, -9.2, 13.87], [1.45, -5.85, 15.2], [0.0, -8.36, 15.2], [4.34, -7.52, 16.47], [1.45, -7.52, 16.47], [2.9, -6.69, 17.73], [1.45, -9.2, 17.73], [1.45, -5.85, 19.06], [0.0, -8.36, 19.06], [2.9, -6.69, 20.38], [1.45, -9.2, 20.38], [0.02, -10.04, 21.66], [1.47, -7.54, 21.64], [1.47, -5.86, 22.85], [0.03, -8.39, 22.89], [2.92, -6.68, 24.22], [1.43, -9.19, 24.3], [1.46, -5.84, 25.45], [-0.03, -8.25, 25.56], [1.78, -7.31, 26.7], [-1.4, -7.5, 6.52], [1.48, -4.16, 7.35], [-0.02, -6.7, 7.42], [-0.01, -3.35, 8.67], [-1.44, -5.85, 8.74], [1.44, -4.19, 10.01], [0.02, -6.68, 10.05], [2.9, -5.02, 11.29], [0.01, -5.01, 11.28], [0.0, -3.34, 12.55], [-1.45, -5.85, 12.55], [1.45, -4.18, 13.87], [0.0, -6.69, 13.87], [0.0, -3.34, 15.2], [-1.45, -5.85, 15.2], [2.9, -5.02, 16.47], [0.0, -5.02, 16.47], [1.45, -4.18, 17.73], [0.0, -6.69, 17.73], [0.0, -3.34, 19.06], [-1.45, -5.85, 19.06], [1.45, -4.18, 20.38], [0.0, -6.69, 20.38], [2.89, -5.03, 21.61], [-0.01, -5.01, 21.61], [-0.01, -3.32, 22.88], [-1.45, -5.84, 22.84], [1.46, -4.18, 24.15], [0.0, -6.69, 24.15], [-0.01, -3.35, 25.57], [-1.45, -5.87, 25.48], [0.06, -5.08, 26.31], [-2.85, -4.99, 6.52], [0.03, -1.66, 7.35], [-1.47, -4.19, 7.42], [-1.46, -0.84, 8.67], [-2.88, -3.34, 8.74], [-0.01, -1.68, 10.01], [-1.43, -4.17, 10.05], [1.45, -2.51, 11.29], [-1.44, -2.5, 11.28], [-1.45, -0.84, 12.55], [-2.9, -3.34, 12.55], [0.0, -1.67, 13.87], [-1.45, -4.18, 13.87], [-1.45, -0.84, 15.2], [-2.9, -3.34, 15.2], [1.45, -2.51, 16.47], [-1.45, -2.51, 16.47], [0.0, -1.67, 17.73], [-1.45, -4.18, 17.73], [-1.45, -0.84, 19.06], [-2.9, -3.34, 19.06], [0.0, -1.67, 20.38], [-1.45, -4.18, 20.38], [1.43, -2.49, 21.63], [-1.45, -2.49, 21.64], [4.32, -10.87, 22.92], [-2.93, -3.34, 22.89], [-0.02, -1.67, 24.25], [-1.46, -4.17, 24.18], [4.28, -10.9, 25.52], [-2.85, -3.38, 25.54], [-2.82, -5.08, 26.64], [-4.3, -2.49, 6.52], [4.37, -9.18, 7.35], [-2.92, -1.68, 7.42], [2.89, -8.37, 8.67], [1.46, -10.86, 8.74], [4.33, -9.2, 10.01], [-2.88, -1.66, 10.05], [0.0, -0.01, 11.29], [2.91, -10.03, 11.28], [2.9, -8.36, 12.55], [1.45, -10.87, 12.55], [4.34, -9.2, 13.87], [2.9, -11.7, 13.87], [2.9, -8.36, 15.2], [1.45, -10.87, 15.2], [0.0, 0.0, 16.47], [2.9, -10.03, 16.47], [4.34, -9.2, 17.73], [2.9, -11.7, 17.73], [2.9, -8.36, 19.06], [1.45, -10.87, 19.06], [4.34, -9.2, 20.38], [2.9, -11.7, 20.38], [5.78, -10.03, 21.65], [2.88, -10.03, 21.67], [2.89, -8.38, 22.94], [1.42, -10.86, 22.95], [4.32, -9.21, 24.26], [-2.92, -1.7, 24.24], [2.93, -8.35, 25.6], [1.39, -10.9, 25.62], [2.83, -10.81, 26.8], [2.38, -6.93, 41.24], [2.14, -4.84, 41.48], [0.51, -7.13, 40.62], [0.36, -5.02, 40.46], [-1.26, -7.28, 39.64], [1.64, -7.02, 38.72], [0.25, -9.26, 37.81], [-0.24, -7.2, 37.74], [2.71, -6.91, 36.87], [2.21, -4.84, 36.8], [0.83, -7.06, 35.95], [3.67, -6.86, 34.92], [1.81, -4.89, 34.07], [1.78, -7.01, 34.05], [0.43, -9.23, 33.12], [-0.07, -7.16, 33.09], [2.84, -6.92, 32.2], [1.0, -4.97, 31.33], [-0.51, -7.22, 30.45], [-0.38, -9.32, 30.39], [2.15, -4.88, 29.21], [2.1, -7.03, 29.43], [0.71, -9.19, 28.71], [-0.8, -7.29, 27.74], [2.86, -11.11, 41.24], [2.63, -9.02, 41.48], [1.0, -11.31, 40.62], [0.85, -9.2, 40.46], [3.57, -8.95, 39.64], [2.12, -11.2, 38.72], [-0.72, -0.9, 37.81], [4.59, -8.87, 37.74], [3.2, -11.09, 36.87], [2.7, -9.02, 36.8], [1.31, -11.24, 35.95], [-1.64, -1.0, 34.92], [2.29, -9.07, 34.07], [2.26, -11.19, 34.05], [-0.53, -0.87, 33.12], [4.75, -8.84, 33.09], [3.33, -11.06, 32.2], [1.48, -9.15, 31.34], [4.07, -8.9, 30.26], [-1.33, -0.92, 30.35], [2.72, -9.0, 28.57], [2.58, -11.06, 29.42], [-0.26, -0.82, 28.67], [4.43, -8.74, 27.48], [-2.45, -5.26, 41.24], [-2.68, -3.17, 41.48], [0.03, -2.95, 40.62], [-0.12, -0.84, 40.46], [-1.74, -3.1, 39.64], [1.16, -2.84, 38.72], [-0.23, -5.08, 37.81], [-0.72, -3.02, 37.74], [-2.11, -5.23, 36.87], [-2.61, -3.17, 36.8], [0.35, -2.88, 35.95], [-1.16, -5.18, 34.92], [-3.02, -3.22, 34.07], [1.29, -2.83, 34.05], [-0.05, -5.05, 33.12], [-0.56, -2.98, 33.09], [-2.0, -5.18, 32.22], [-3.83, -3.31, 31.33], [-1.07, -3.02, 30.4], [-0.91, -5.12, 30.42], [-2.62, -3.09, 28.98], [1.57, -2.75, 29.42], [0.16, -5.03, 28.77], [-1.07, -3.02, 27.66]], "relaxed_positions_A": [[0.04, -10.01, 6.52], [2.93, -6.67, 7.35], [1.43, -9.21, 7.42], [1.44, -5.86, 8.67], [0.01, -8.36, 8.74], [2.88, -6.7, 10.01], [1.46, -9.19, 10.05], [4.34, -7.53, 11.29], [1.46, -7.52, 11.28], [1.45, -5.85, 12.55], [0.0, -8.36, 12.55], [2.9, -6.69, 13.87], [1.45, -9.2, 13.87], [1.45, -5.85, 15.2], [0.0, -8.36, 15.2], [4.34, -7.52, 16.47], [1.45, -7.52, 16.47], [2.9, -6.69, 17.73], [1.45, -9.2, 17.73], [1.45, -5.85, 19.06], [0.0, -8.36, 19.06], [2.9, -6.69, 20.38], [1.45, -9.2, 20.38], [0.01, -10.03, 21.67], [1.46, -7.54, 21.65], [1.47, -5.85, 22.88], [0.02, -8.38, 22.93], [2.91, -6.67, 24.25], [1.43, -9.19, 24.33], [1.46, -5.84, 25.48], [-0.04, -8.24, 25.59], [1.82, -7.26, 26.76], [-1.4, -7.5, 6.52], [1.48, -4.16, 7.35], [-0.02, -6.7, 7.42], [-0.01, -3.35, 8.67], [-1.44, -5.85, 8.74], [1.44, -4.19, 10.01], [0.02, -6.68, 10.05], [2.9, -5.02, 11.29], [0.01, -5.01, 11.28], [0.0, -3.34, 12.55], [-1.45, -5.85, 12.55], [1.45, -4.18, 13.87], [0.0, -6.69, 13.87], [0.0, -3.34, 15.2], [-1.45, -5.85, 15.2], [2.9, -5.02, 16.47], [0.0, -5.02, 16.47], [1.45, -4.18, 17.73], [0.0, -6.69, 17.73], [0.0, -3.34, 19.06], [-1.45, -5.85, 19.06], [1.45, -4.18, 20.38], [0.0, -6.69, 20.38], [2.89, -5.02, 21.62], [-0.0, -5.01, 21.62], [-0.01, -3.31, 22.9], [-1.45, -5.84, 22.87], [1.46, -4.17, 24.19], [0.0, -6.68, 24.19], [-0.02, -3.33, 25.61], [-1.45, -5.85, 25.5], [0.05, -5.08, 26.33], [-2.85, -4.99, 6.52], [0.03, -1.66, 7.35], [-1.47, -4.19, 7.42], [-1.46, -0.84, 8.67], [-2.88, -3.34, 8.74], [-0.01, -1.68, 10.01], [-1.43, -4.17, 10.05], [1.45, -2.51, 11.29], [-1.44, -2.5, 11.28], [-1.45, -0.84, 12.55], [-2.9, -3.34, 12.55], [0.0, -1.67, 13.87], [-1.45, -4.18, 13.87], [-1.45, -0.84, 15.2], [-2.9, -3.34, 15.2], [1.45, -2.51, 16.47], [-1.45, -2.51, 16.47], [0.0, -1.67, 17.73], [-1.45, -4.18, 17.73], [-1.45, -0.84, 19.06], [-2.9, -3.34, 19.06], [0.0, -1.67, 20.38], [-1.45, -4.18, 20.38], [1.43, -2.5, 21.63], [-1.45, -2.49, 21.64], [4.32, -10.86, 22.94], [-2.93, -3.33, 22.92], [-0.02, -1.66, 24.27], [-1.46, -4.16, 24.2], [4.28, -10.89, 25.54], [-2.86, -3.37, 25.55], [-2.78, -5.04, 26.68], [-4.3, -2.49, 6.52], [4.37, -9.18, 7.35], [-2.92, -1.68, 7.42], [2.89, -8.37, 8.67], [1.46, -10.86, 8.74], [4.33, -9.2, 10.01], [-2.88, -1.66, 10.05], [0.0, -0.01, 11.29], [2.91, -10.03, 11.28], [2.9, -8.36, 12.55], [1.45, -10.87, 12.55], [4.34, -9.2, 13.87], [2.9, -11.7, 13.87], [2.9, -8.36, 15.2], [1.45, -10.87, 15.2], [0.0, 0.0, 16.47], [2.9, -10.03, 16.47], [4.34, -9.2, 17.73], [2.9, -11.7, 17.73], [2.9, -8.36, 19.06], [1.45, -10.87, 19.06], [4.34, -9.2, 20.38], [2.9, -11.7, 20.38], [5.78, -10.03, 21.66], [2.88, -10.02, 21.68], [2.89, -8.37, 22.97], [1.42, -10.85, 22.98], [4.32, -9.2, 24.29], [-2.93, -1.68, 24.26], [2.92, -8.34, 25.64], [1.39, -10.9, 25.64], [2.85, -10.95, 26.86], [2.42, -6.96, 41.33], [2.19, -4.86, 41.58], [0.56, -7.15, 40.71], [0.41, -5.05, 40.55], [-1.21, -7.3, 39.73], [1.68, -7.05, 38.81], [0.3, -9.28, 37.9], [-0.2, -7.22, 37.83], [2.76, -6.93, 36.96], [2.26, -4.87, 36.89], [0.88, -7.09, 36.04], [3.71, -6.88, 35.02], [1.85, -4.92, 34.16], [1.82, -7.03, 34.14], [0.48, -9.25, 33.21], [-0.03, -7.19, 33.18], [2.87, -6.92, 32.31], [1.04, -4.98, 31.41], [-0.49, -7.24, 30.56], [-0.35, -9.34, 30.47], [2.21, -4.87, 29.29], [2.14, -7.02, 29.55], [0.73, -9.2, 28.78], [-0.77, -7.32, 27.79], [2.9, -11.14, 41.33], [2.67, -9.04, 41.58], [1.04, -11.33, 40.71], [0.89, -9.23, 40.55], [3.61, -8.97, 39.73], [2.17, -11.23, 38.81], [-0.67, -0.92, 37.9], [4.63, -8.89, 37.83], [3.24, -11.11, 36.96], [2.74, -9.05, 36.89], [1.36, -11.27, 36.04], [-1.6, -1.03, 35.02], [2.33, -9.1, 34.16], [2.3, -11.21, 34.14], [-0.49, -0.89, 33.21], [4.8, -8.86, 33.18], [3.37, -11.11, 32.29], [1.52, -9.18, 31.42], [4.12, -8.92, 30.41], [-1.33, -0.96, 30.4], [2.77, -9.01, 28.7], [2.61, -11.14, 29.54], [-0.21, -0.86, 28.74], [4.39, -8.76, 27.58], [-2.41, -5.28, 41.33], [-2.64, -3.19, 41.58], [0.08, -2.97, 40.71], [-0.07, -0.86, 40.55], [-1.7, -3.12, 39.73], [1.2, -2.87, 38.81], [-0.19, -5.1, 37.9], [-0.68, -3.04, 37.83], [-2.07, -5.26, 36.96], [-2.57, -3.19, 36.89], [0.39, -2.91, 36.04], [-1.12, -5.21, 35.02], [-2.97, -3.25, 34.16], [1.34, -2.85, 34.14], [-0.0, -5.07, 33.21], [-0.51, -3.01, 33.18], [-1.95, -5.23, 32.3], [-3.81, -3.31, 31.4], [-1.18, -3.07, 30.47], [-0.86, -5.15, 30.48], [-2.54, -3.16, 28.83], [1.64, -2.75, 29.53], [0.22, -5.09, 28.8], [-0.96, -3.02, 27.68]], "largest_force_eV_per_A": 0.076}, "notes_on_the_results": {"warnings": ["The slab of LiNbO₂ carries a field, by which its levels are put 0.17 eV lower at the interface than in its middle. The values are less sure for that.", "Alone, the slab of LiNbO₂ has states deep in its gap, as a face that isn't fully reconstructed does. Its bare levels, the dipole and the work may therefore be far from a real surface's, and so may the line-up where the crystals hardly bond.", "The joined cell has rearranged, moving an atom of Li in LiNbO₂ by 3.0 Å, and another search could end elsewhere."]}, "run_times": ["structure search with the learned potential PET-MAD and D3 (200 atoms): 672 s on 16 vCPUs (AMD EPYC).", "r²SCAN+rVV10 potentials and edges of a bulk crystal in our DFT code (8 atoms): 8 s on 16 vCPUs (AMD EPYC).", "HSE06 band edges of a bulk crystal in our DFT code (8 atoms): 5 s on 16 vCPUs (AMD EPYC).", "r²SCAN+rVV10 relaxation of a slab in our DFT code, 4 runs (128 to 200 atoms): 388 to 4,916 s each on 16 vCPUs (Intel Xeon).", "r²SCAN+rVV10 single point of a slab in our DFT code (200 atoms): 1,884 s on 60 vCPUs (Intel Xeon).", "r²SCAN+rVV10 single point of a slab in our DFT code (128 atoms): 782 s on 16 vCPUs (Intel Xeon).", "r²SCAN+rVV10 relaxation of a slab in our DFT code, 5 runs (72 to 200 atoms): 192 to 2,902 s each on 16 vCPUs (Intel Xeon).", "r²SCAN+rVV10 single point of a slab in our DFT code, 3 runs (72 atoms): 85 to 94 s each on 16 vCPUs (AMD EPYC, Intel Xeon).", "r²SCAN+rVV10 single point of a slab in our DFT code, 2 runs (200 atoms): 332 to 364 s each on 60 vCPUs (AMD EPYC)."]}